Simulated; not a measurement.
{"formula": "LiLuF4", "space_group": "I4_1/a", "property": "relaxed structure and ground state", "method": {"name": "SCAN", "program": "VASP 6.6.1", "in_general": "The crystal is relaxed with density functional theory in VASP, a plane-wave PAW code, using SCAN, a meta-GGA functional, with spin. DFT starts from a learned potential's guess (PET-MAD or PET-OMat) where that lies near the starting structure, and from the starting structure too where the guess goes far. A few collinear magnetic orders are tried wherever a moment survives, and the relaxation keeps the starting symmetry unless such an order lowers it. All this is at 0 K, for perfectly ordered crystals, without zero-point energy, spin–orbit coupling, a Hubbard U or long-range dispersion forces. VASP gives the energies, forces and stresses, and our own optimiser moves the atoms and the cell, with the stress corrected for the finite cutoff."}, "values": {"volume_Å3_per_atom": 11.37, "density_g_per_cm3": 6.28, "formation_energy_eV_per_atom": -4.008, "band_gap_eV": 7.93, "least_direct_gap_eV": 7.96, "magnetic_order": "none"}, "structure": {"origin_choice": 2, "cell": {"a": 5.104, "c": 10.476}, "sites": [["Li", "4a", 0, 0.25, 0.125], ["Lu", "4b", 0, 0.25, 0.625], ["F", "16f", 0.1661, 0.0325, 0.7938]], "relaxed_in": "SCAN", "starting_structure": "a guess, made by putting other elements into another crystal's structure, and relaxing or resizing it with learned potentials", "before_relaxation": {"space_group": "I4_1/a", "origin_choice": 2, "cell": {"a": 5.132, "c": 10.507}, "sites": [["Li", "4a", 0, 0.25, 0.125], ["Lu", "4b", 0, 0.25, 0.625], ["F", "16f", 0.1673, 0.0328, 0.7937]]}}, "notes_on_the_results": {"notes": ["Relaxed LiLuF₄: space group I4_1/a, 12 atoms in the primitive cell, 11.37 Å³ per atom, 6.28 g/cm³", "Neighbours: Li has 4 F at 1.88 Å [LiF₄ tetrahedron, angles 102 to 126°]. Lu has 8 F (4 at 2.20 and 4 at 2.25 Å) [LuF₈ triangular dodecahedron]. F has 1 Li at 1.88 Å and 2 Lu at 2.20 and 2.25 Å. The shortest Li–Lu distance is 3.61 Å, Li–Li 3.66 Å and Lu–Lu 3.66 Å.", "Formation energy: −4.008 eV per atom, from bcc Li (space group Im-3m), hcp Lu (space group P6_3/mmc, ferromagnetic in SCAN, unlike the real metal) and F₂ molecules.", "Magnetism: no moments survive from a start with parallel spins.", "Band gap (SCAN): 7.93 eV, indirect, from a point near k = (0.52, 0.18, 0) to Γ. The least direct gap is 7.96 eV, at Γ. Here k is in the reciprocal axes of the conventional cell."]}, "run_times": {"this_calculation": ["The learned potential PET-MAD, first guess at the structure, which DFT may not use (12 atoms): 15 s on 4 vCPUs (Intel Xeon).", "VASP, SCAN single point, 2 runs (12 atoms): 3.2 min (32 k-points, spin-polarised, light settings) and 3.6 min (128 k-points) on 4 vCPUs (Intel Xeon).", "The learned potential PET-OMat, finite-difference Hessian to precondition DFT's relaxation (12 atoms): 10 s on 4 vCPUs (Intel Xeon).", "VASP, SCAN relaxation (12 atoms, 32 k-points, 3 steps): 3.3 min on 16 vCPUs (Intel Xeon).", "VASP, SCAN single point with band energies (12 atoms, 75 k-points, bands at 94 k-points): 6.6 min on 16 vCPUs (AMD EPYC).", "Together these used 3.1 vCPU-hours."]}}